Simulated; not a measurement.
{"series": "Adsorption of butyl compounds, BuX, on Si(100)-(2×1), with one Cl on each dimer atom", "what_changes": "the head group X", "about": "These values are gathered from the members' own records, and the series may have further members that aren't given here. A pair of members is compared in the methods that have both. The methods disagree on it if two put it in opposite orders, each by more than any stated margin, and it's otherwise too close to tell if one is within that margin. Signs are counted likewise. A percentage is null where the mean size is within the margin. Agreement between methods doesn't show that they're right.", "quantities": [{"quantity": "adsorption energy, in eV", "methods_and_checks": ["Plane-wave PAW DFT, with one adsorbate in a periodic slab's cell. A learned potential proposed the poses, r²SCAN+rVV10 relaxed the best, and the other functionals took its lowest structure, which they relaxed again on metals and left as it was elsewhere, so another form may be lower in them. Each value is for the lowest structure found in which the adsorbate stays whole, counted from the clean slab and the free adsorbate, and is negative for binding. A member that reacted in every start, or in effect in its lowest structure, is missing. Reactions weren't searched for and no barrier was calculated, so a member with no remark on a lower product may be only metastable too. Members can also differ in their cell, as each one's coverage shows, and unlike surfaces in their slab's thickness and in how fully they're ended."], "members": [{"member": "BuNH2", "note": "0.8 per nm²; N bonded to the surface's Si at 1.95 Å, hydrogen-bonded; its class is unchecked against measurements", "r²SCAN+rVV10": -0.55, "rev-vdW-DF2": -0.53, "RPBE-D3": -0.3, "HSE06-D3": -0.57, "ωB97M-V": -0.67}, {"member": "BuSH", "note": "0.8 per nm²; no bond to the surface; its class is unchecked against measurements", "r²SCAN+rVV10": -0.36, "rev-vdW-DF2": -0.33, "RPBE-D3": -0.34, "HSE06-D3": -0.39, "ωB97M-V": -0.39}, {"member": "BuPO3H2", "note": "0.4 per nm²; O bonded to the surface's Si at 1.71 Å, hydrogen-bonded, with 1 Si–Cl bond of the slab opened; the search also met a lower product of a reaction, at -0.91 eV in r²SCAN+rVV10; its class is unchecked against measurements", "r²SCAN+rVV10": -0.83, "rev-vdW-DF2": -0.74, "RPBE-D3": -0.37, "HSE06-D3": -0.88, "ωB97M-V": -0.98}], "agreement": {"margin": 0.05, "all methods": {"on_each_member's_sign": {"agree": 3, "disagree": 0}, "on_each_pair's_order": {"agree": 1, "disagree": 0, "too_close_to_tell": 2}}, "rev-vdW-DF2 against r²SCAN+rVV10": {"on_each_member's_sign": {"agree": 3, "disagree": 0}, "on_each_pair's_order": {"agree": 3, "disagree": 0}, "mean_difference": 0.0467, "mean_absolute_difference_as_percent_of_the_mean_size": 8.0, "mean_absolute_difference_in_changes_between_members_as_percent_of_their_mean_size": 14.9}, "RPBE-D3 against r²SCAN+rVV10": {"on_each_member's_sign": {"agree": 3, "disagree": 0}, "on_each_pair's_order": {"agree": 1, "disagree": 0, "too_close_to_tell": 2}, "mean_difference": 0.243, "mean_absolute_difference_as_percent_of_the_mean_size": 42.0, "mean_absolute_difference_in_changes_between_members_as_percent_of_their_mean_size": 93.6}, "HSE06-D3 against r²SCAN+rVV10": {"on_each_member's_sign": {"agree": 3, "disagree": 0}, "on_each_pair's_order": {"agree": 3, "disagree": 0}, "mean_difference": -0.0333, "mean_absolute_difference_as_percent_of_the_mean_size": 5.7, "mean_absolute_difference_in_changes_between_members_as_percent_of_their_mean_size": 6.4}, "ωB97M-V against r²SCAN+rVV10": {"on_each_member's_sign": {"agree": 3, "disagree": 0}, "on_each_pair's_order": {"agree": 3, "disagree": 0}, "mean_difference": -0.1, "mean_absolute_difference_as_percent_of_the_mean_size": 17.2, "mean_absolute_difference_in_changes_between_members_as_percent_of_their_mean_size": 25.5}}}]}